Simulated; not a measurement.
{"material": "amorphous Si₄₄Y₃₁Sc₂₅ oxynitride with 21% N", "family": "silicate, aluminate and oxynitride glasses", "design": {"Al": 0, "Mg": 0, "Sr": 0, "La": 0, "Y": 31, "Sc": 25, "Ta": 0, "Ti": 0, "nitrogen": 21}, "nominal_atomic_percent": {"Si": 17.21, "Y": 12.13, "Sc": 9.78, "O": 48.1, "N": 12.79}, "method": "One small cell of this glass, which a learned potential quenched from the melt. r²SCAN in the DFT code relaxed the atoms without spin, in a cell whose volume the potential had set, and HSE06 was run on the result. A gap lies between a cell's highest filled and lowest empty levels at Γ, so tail and defect states count. The formation energy is from the elements' crystals and O₂ and N₂ molecules, with no correction. The quench is many orders of magnitude faster than any real melt's, and the glass has no hydrogen or pores, so a deposited film may be denser or lighter. This composition may crystallise, unmix or lose nitrogen when it is really melted.", "check_against_measurements": "None of these values has been checked against measurements.", "atoms_in_the_cell": {"N": 10, "O": 38, "Sc": 8, "Si": 13, "Y": 10}, "shows_crystalline_order": false, "formation_energy_ev_per_atom": -3.018, "r2scan_gap_ev": 3.317, "hse06_gap_ev": 4.388, "relaxation": {"converged": true, "steps": 7, "energy_change_ev": -0.123, "largest_force_left_ev_per_angstrom": 0.043}, "structure_from_the_learned_potential": {"cubic_cell_side_angstrom": 10.049, "positions_angstrom": {"N": [[4.855, 1.862, 2.876], [4.25, 5.523, 5.969], [5.805, 2.38, 0.359], [5.246, 0.368, 5.196], [1.944, 1.817, 8.376], [6.314, 6.278, 7.668], [5.284, 1.089, 7.952], [9.501, 4.498, 3.221], [0.091, 7.317, 6.18], [7.103, 9.14, 7.152]], "O": [[4.21, 3.501, 8.532], [1.847, 4.777, 4.87], [9.079, 1.168, 8.823], [0.253, 9.736, 5.012], [3.634, 2.84, 5.171], [3.919, 0.302, 0.774], [1.357, 9.368, 2.012], [9.39, 7.571, 3.404], [3.03, 2.811, 0.857], [8.832, 9.189, 0.969], [1.239, 2.501, 3.19], [1.614, 6.628, 8.217], [6.283, 7.047, 5.089], [3.12, 7.676, 0.061], [7.743, 6.105, 1.475], [4.858, 7.899, 2.799], [7.334, 1.599, 5.971], [3.957, 4.826, 3.266], [8.923, 4.033, 0.682], [6.677, 8.122, 9.558], [9.304, 5.038, 7.618], [4.764, 5.474, 0.572], [9.284, 7.216, 8.885], [9.789, 2.715, 5.397], [1.635, 6.139, 1.974], [4.544, 8.157, 7.649], [6.972, 3.413, 8.35], [6.587, 0.336, 1.655], [8.825, 1.725, 3.069], [1.978, 4.453, 9.394], [0.966, 9.559, 9.185], [6.941, 4.531, 5.629], [2.829, 0.607, 4.14], [2.19, 9.428, 6.628], [2.159, 7.75, 4.585], [0.571, 1.753, 0.722], [6.988, 3.706, 2.42], [7.643, 9.413, 3.738]], "Sc": [[9.657, 9.521, 2.946], [6.903, 1.181, 3.869], [2.335, 1.018, 2.079], [5.033, 3.852, 1.783], [8.494, 9.135, 8.999], [8.171, 3.42, 6.615], [3.699, 6.686, 1.747], [0.769, 6.206, 3.935]], "Si": [[9.811, 2.903, 3.771], [6.216, 0.558, 6.655], [2.771, 3.053, 9.252], [8.236, 4.686, 2.104], [5.939, 5.732, 6.061], [5.201, 1.126, 1.335], [0.134, 6.447, 7.637], [3.447, 4.548, 4.831], [4.195, 1.454, 4.387], [1.202, 8.528, 5.677], [5.605, 2.541, 8.729], [0.638, 1.115, 9.261], [6.141, 7.946, 7.988]], "Y": [[8.151, 1.899, 0.778], [1.589, 1.497, 5.851], [0.945, 7.776, 0.482], [4.312, 8.185, 4.932], [1.138, 4.036, 1.387], [8.192, 8.078, 5.324], [6.92, 8.15, 1.905], [7.698, 5.493, 9.246], [3.68, 5.957, 8.505], [3.305, 9.628, 8.713]]}}, "structure_relaxed_by_dft": {"cubic_cell_side_angstrom": 10.049, "positions_angstrom": {"N": [[4.83, 1.862, 2.869], [4.251, 5.452, 6.032], [5.827, 2.389, 0.358], [5.269, 0.38, 5.192], [1.962, 1.791, 8.378], [6.349, 6.308, 7.647], [5.309, 1.103, 7.958], [9.519, 4.488, 3.208], [0.066, 7.345, 6.213], [7.109, 9.153, 7.143]], "O": [[4.196, 3.5, 8.554], [1.853, 4.784, 4.877], [9.083, 1.156, 8.795], [0.283, 9.742, 5.009], [3.602, 2.804, 5.16], [3.935, 0.302, 0.768], [1.362, 9.379, 1.998], [9.391, 7.58, 3.391], [3.008, 2.803, 0.852], [8.803, 9.274, 0.949], [1.248, 2.465, 3.197], [1.602, 6.668, 8.253], [6.217, 7.04, 5.071], [3.147, 7.685, 0.062], [7.722, 6.098, 1.509], [4.86, 7.922, 2.766], [7.345, 1.623, 5.964], [3.971, 4.83, 3.296], [8.881, 4.007, 0.697], [6.695, 8.117, 9.547], [9.298, 5.054, 7.621], [4.746, 5.45, 0.59], [9.282, 7.202, 8.932], [9.817, 2.712, 5.401], [1.628, 6.142, 1.964], [4.551, 8.18, 7.64], [6.935, 3.459, 8.302], [6.579, 0.366, 1.695], [8.822, 1.732, 3.085], [1.944, 4.432, 9.365], [0.933, 9.546, 9.159], [6.985, 4.569, 5.619], [2.856, 0.545, 4.129], [2.223, 9.417, 6.613], [2.139, 7.723, 4.59], [0.564, 1.733, 0.702], [6.968, 3.72, 2.489], [7.64, 9.406, 3.741]], "Sc": [[9.675, 9.512, 2.973], [6.895, 1.164, 3.857], [2.356, 1.01, 2.072], [5.033, 3.858, 1.829], [8.527, 9.132, 8.995], [8.171, 3.436, 6.615], [3.699, 6.678, 1.755], [0.781, 6.193, 3.919]], "Si": [[9.825, 2.898, 3.779], [6.238, 0.579, 6.654], [2.763, 3.046, 9.252], [8.218, 4.671, 2.119], [5.928, 5.729, 6.066], [5.197, 1.148, 1.332], [0.125, 6.458, 7.659], [3.443, 4.533, 4.852], [4.196, 1.444, 4.374], [1.204, 8.523, 5.684], [5.603, 2.564, 8.732], [0.637, 1.106, 9.243], [6.143, 7.964, 7.972]], "Y": [[8.165, 1.84, 0.791], [1.61, 1.48, 5.828], [0.997, 7.771, 0.453], [4.293, 8.247, 4.884], [1.124, 4.019, 1.376], [8.142, 8.027, 5.322], [6.93, 8.175, 1.893], [7.672, 5.512, 9.258], [3.656, 5.933, 8.5], [3.331, 9.649, 8.688]]}}, "run_times": ["a learned potential's quench at 7 K/ps in LAMMPS, 4 melts to a run, 4 runs (399 to 401 atoms): 4,269 to 4,955 s each on 4 vCPUs (AMD EPYC).", "a learned potential's quench of 6 small cells in LAMMPS (79 atoms): 238 s on 4 vCPUs (AMD EPYC).", "r²SCAN relaxation, 6 runs (77 to 82 atoms): 20 to 61 s each on 16 vCPUs (AMD EPYC, Intel Xeon).", "r²SCAN single point, 6 runs (77 to 82 atoms): 6 to 16 s each on 16 vCPUs (AMD EPYC, Intel Xeon).", "HSE06 single point, 6 runs (77 to 82 atoms): 16 to 40 s each on 16 vCPUs (AMD EPYC, Intel Xeon)."]}